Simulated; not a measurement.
{"material": "Pm-3m NiAl(110) on Fdd2 Ba₃P₄(010)", "family": "metals on semiconductors and insulators", "design": {"substrate": "Ba3P4", "film": "NiAl", "fit": 1}, "method": "One abrupt interface between two stoichiometric slabs in vacuum, at 0 K, with the film strained to the substrate. Indices are on the axes of each space group's standard setting. Each crystal was relaxed beforehand in r²SCAN+rVV10 in VASP. The learned potential PET-MAD ranked its faces and endings, and with D3 chose the arrangement, and but for magnetic metals and some other magnets set the film's thinning and inner displacements and each slab's far face, which DFT holds as they are. r²SCAN+rVV10 in our DFT code (PAW, 480 eV, dipole correction) relaxed up to 6 Å on each side of the interface, and the same atoms of each slab alone, for up to three pairs of endings. The values are those of the pair with the highest work of separation less the cost of its two cuts, which is the potential's less what the bare slabs gain in DFT. Band edges are those of the unstrained bulk crystals in HSE06, plus any spin–orbit shift from r²SCAN in VASP, lined up by the atoms' potentials in each slab's middle, and followed to the interface along any field there.", "check_against_measurements": {"summary": "The barriers were compared with published measurements on 249 pairs, whatever face was measured and with a pair's two barriers related by its measured gap, and were 0.45 eV off for electrons and 0.53 for holes (root mean square), with the largest misses on wide gaps. Their differences between two substrates under one metal beat predicting none, though for electrons only narrowly without the gaps of over 5 eV, but those between two metals on one substrate didn't: they were 0.44 eV off against 0.38, though 70% of those measured at 0.2 eV or more had the right sign. The works were compared with those of 62 pairs, mostly from liquid drops on ceramics or glass and then raised by 28% (the median by which the solid metals' calculated surface energies exceed their liquids' measured surface tensions), and were 0.76 J/m² too high on average, most of all on nitrides, SiC and diamond, and their differences were worse than predicting none (1.04 against 0.54 J/m²). The dipole is unchecked. Where two metals' barriers were calculated to differ by 0.65 eV or more, the measured difference was typically a third of that, so a ranking of metals is the calculation's, and may not hold in real contacts. The 25 electron barriers that were calculated at 0.6 eV or less, with 1.5 eV or more for holes, were 0.5 eV too low on average. About a fifth of the library was added after this comparison: most of its magnets, ordered alloys and semimetals, every crystal of over 24 atoms, and those with Pr, Nd or a noble gas. Eleven electron barriers with those metals, seven of them Cr's, were then 0.77 eV off, or 0.43 without Cr on BN, which was 2.2 eV too low. Three more were stopped unfinished.", "properties": {"electron barrier": {"bar": "missed, with an error in a change of substrate of 0.63 eV, against a bar of 0.40 and 1.31 for predicting no change", "least_change_taken_as_resolved": "0.65 eV"}, "hole barrier": {"bar": "missed, with an error in a change of substrate of 0.80 eV, against a bar of 0.40 and 1.71 for predicting no change", "least_change_taken_as_resolved": "0.8 eV"}}, "failed": {"a barrier's change between two metals on one substrate": "an error of 0.44 eV, against a bar of 0.40 and 0.38 for predicting no change", "work of separation": "an error in a change of 1.04 J/m², against a bar of 0.45 and 0.54 for predicting no change"}}, "known_limit": "Against measurements of liquid metals on crystals with a gap, this method's works of separation did worse than predicting no change. They are those of ideal, clean faces, and can be many times the measured ones, above all on diamond, SiC and nitrides. Our DFT code often warns that a k-mesh, which is shifted off Γ, lacks the crystal's symmetry. For 107 bulk crystals with that warning, the HSE06 gaps were within 0.1 eV of VASP's. Its effect on the slabs is untested.", "warnings": ["Nothing tests how far the two crystals would react in time, or whether this interface could be grown. Other faces, endings or oxygen contents can give very different values."], "caution": "Some of these results are doubtful; see the notes after them.", "substrate": {"formula": "Ba3P4", "space_group": "Fdd2", "lattice_lengths_A": [14.824, 18.217, 6.184], "face": "(010)", "cells_in_the_ending": 1, "outer_planes_before_relaxing": "BaP, BaP₂ at 1.5 Å, BaP at 2.9 Å", "on_the_relaxed_bare_face": "each element's outermost atom lies at a depth of 0.0 Å for Ba and 0.1 Å for P", "hse06_gap_eV": 1.07, "r2scan_rvv10_gap_without_spin_orbit_coupling_eV": 0.64, "spin_orbit_coupling_included": true, "bare_ionisation_energy_eV": 3.34, "bare_electron_affinity_eV": 2.27}, "film": {"formula": "NiAl", "space_group": "Pm-3m", "lattice_lengths_A": [2.857, 2.857, 2.857], "face": "(110)", "cells_in_the_ending": 1, "outer_planes_before_relaxing": "NiAl, NiAl at 2.0 Å", "on_the_relaxed_bare_face": "each element's outermost atom lies at a depth of 0.0 Å for Al and 0.2 Å for Ni", "note": "The lattice lengths are the unstrained crystal's, and the bare levels the strained film's.", "bare_work_function_eV": 4.89}, "fit": "8 cells of NiAl(110) on 2 of Ba₃P₄(010), with [1-10] along [101], in 91.7 Å² and 166 atoms; the film is strained by +2.9% and −3.6% in the plane and +0.1% along its normal", "values": {"electron_barrier_eV": 0.63, "hole_barrier_eV": 0.44, "work_of_separation_J_per_m2": 1.11, "shortest_distance_across_A": 2.24, "interface_dipole_eV": 1.99}, "standard_errors": {}, "definitions": {"electron_barrier_eV": "The substrate's conduction edge less the Fermi level.", "hole_barrier_eV": "The Fermi level less the substrate's valence edge.", "work_of_separation_J_per_m2": "The energy to part the interface into two relaxed slabs, with the film still strained.", "shortest_distance_across_A": "The shortest distance between an atom of the substrate and one of the film.", "interface_dipole_eV": "How far joining raises the film's levels against the substrate's, from where a common vacuum level puts them."}, "search": ["the learned potential PET-MAD, with D3's dispersion, relaxed 32 placings, and has a work of separation of 1.14 J/m² for this one", "Ba₃P₄ ends, before relaxing and in one cell of its face, in BaP, BaP₂ at 1.5 Å, BaP at 2.9 Å", "NiAl ends, before relaxing and in one cell of its face, in NiAl, NiAl at 2.0 Å"], "other_endings": [], "bonding": "shortest distance across 2.24 Å (Ni–P, the film's atom first); contacts within 1.17 times their covalent radii and 0.7 Å of both atoms' shortest: Ni–P 4.4 per nm² at 2.24–2.49 Å, Al–P 3.3 per nm² at 2.48–2.61 Å, Al–Ba 4.4 per nm² at 3.04–3.66 Å, Ni–Ba 4.4 per nm² at 3.43–3.95 Å", "structure": {"cell_A": [[3.092, 7.412, 0.0], [-9.276, 7.412, 0.0], [0.0, 0.0, 48.0]], "symbols": "Ba P P Ba P P Ba Ba P P Ba P P Ba Ba P P Ba P P Ba Ba P P Ba P P Ba Ba P P Ba P P Ba Ba P P Ba P P Ba Ba P P Ba P P Ba Ba P P Ba P P Ba Ba P P Ba P P Ba Ba P P Ba P P Ba Ni Al Ni Al Ni Al Ni Al Ni Al Ni Al Ni Al Ni Al Ni Al Ni Al Ni Al Ni Al Ni Al Ni Al Ni Al Ni Al Ni Al Ni Al Ni Al Ni Al Ni Al Ni Al Ni Al Ni Al Ni Al Ni Al Ni Al Ni Al Ni Al Ni Al Ni Al Ni Al Ni Al Ni Al Ni Al Ni Al Ni Al Ni Al Ni Al Ni Al Ni Al Ni Al Ni Al Ni Al Ni Al Ni Al Ni Al Ni Al", "substrate_atoms": 70, "positions_from_the_learned_potential_A": [[-7.52, 11.29, 7.23], [-1.36, 5.07, 7.3], [-0.04, 6.25, 8.63], [-6.14, 14.69, 8.86], [-6.21, 8.54, 8.57], [-7.56, 9.7, 9.97], [-1.42, 3.57, 10.17], [0.05, 7.35, 11.73], [-6.05, 13.37, 11.83], [-1.58, 4.86, 13.18], [-7.73, 11.12, 13.24], [-4.68, 9.96, 13.29], [-6.05, 8.85, 14.63], [-9.22, 7.49, 14.72], [-1.49, 3.78, 16.31], [1.68, 5.14, 16.4], [-6.22, 13.67, 17.74], [-6.18, 7.41, 17.79], [-0.04, 1.15, 17.85], [-4.51, 9.68, 19.18], [-7.68, 11.04, 19.27], [-3.04, 7.33, 20.87], [0.13, 5.98, 20.95], [1.51, 4.86, 22.29], [-1.54, 3.71, 22.35], [-7.77, 9.96, 22.4], [0.14, 1.45, 23.75], [-6.08, 7.52, 23.81], [-7.64, 11.12, 25.38], [-1.56, 5.19, 25.28], [-0.1, 6.02, 26.72], [-6.33, 14.41, 27.38], [-6.37, 8.4, 26.95], [-7.53, 9.4, 28.74], [-1.25, 3.13, 27.69], [-4.43, 3.88, 7.23], [-4.45, 12.48, 7.3], [-6.22, 6.25, 8.63], [-3.05, 7.27, 8.86], [-0.02, 8.54, 8.57], [-1.38, 9.7, 9.97], [-4.51, 10.98, 10.17], [-6.13, 7.35, 11.73], [-2.96, 5.96, 11.83], [-4.68, 12.27, 13.18], [-4.63, 3.71, 13.24], [-1.58, 2.55, 13.29], [0.13, 8.85, 14.63], [-3.04, 7.49, 14.72], [-4.58, 11.2, 16.31], [-4.51, 5.14, 16.4], [-3.13, 6.26, 17.74], [0.0, 7.41, 17.79], [-3.13, 8.57, 17.85], [-1.42, 2.27, 19.18], [-1.49, 11.04, 19.27], [-6.13, 14.75, 20.87], [-6.05, 5.98, 20.95], [-4.68, 4.86, 22.29], [-4.63, 11.12, 22.35], [-1.58, 9.96, 22.4], [-2.96, 8.88, 23.77], [0.1, 7.52, 23.84], [-4.55, 3.76, 25.42], [-4.6, 12.62, 25.37], [-6.25, 6.22, 26.75], [-3.1, 7.06, 27.45], [-0.14, 8.19, 26.99], [-3.98, 3.95, 28.99], [-4.25, 10.83, 27.9], [-0.22, 8.92, 40.62], [-2.34, 7.53, 40.77], [-0.99, 7.07, 38.65], [-1.57, 9.38, 38.7], [-0.22, 8.92, 36.68], [-2.34, 7.53, 36.67], [-0.98, 7.06, 34.64], [-1.54, 9.38, 34.67], [-0.23, 8.94, 32.61], [-2.34, 7.53, 32.64], [-1.04, 7.09, 30.7], [-1.59, 9.39, 30.47], [-1.76, 5.22, 40.62], [-3.89, 3.83, 40.77], [-2.54, 3.36, 38.65], [-3.12, 5.68, 38.7], [-1.76, 5.21, 36.68], [-3.89, 3.82, 36.67], [-2.53, 3.36, 34.65], [-3.12, 5.67, 34.66], [-1.78, 5.2, 32.65], [-3.89, 3.83, 32.61], [-2.45, 3.34, 30.64], [-3.12, 5.67, 30.59], [-4.47, 6.14, 40.62], [-3.5, 12.17, 40.77], [-5.24, 4.29, 38.65], [-5.82, 6.6, 38.7], [-4.47, 6.14, 36.68], [-3.5, 12.16, 36.67], [-5.24, 4.28, 34.66], [-5.82, 6.6, 34.66], [-4.47, 6.13, 32.64], [-3.53, 12.18, 32.68], [-2.32, 11.7, 30.68], [-5.83, 6.61, 30.56], [-2.92, 9.85, 40.62], [-5.05, 8.46, 40.77], [-3.7, 7.99, 38.65], [-4.28, 10.31, 38.7], [-2.92, 9.85, 36.68], [-5.05, 8.46, 36.67], [-3.68, 8.0, 34.66], [-4.28, 10.31, 34.66], [-2.85, 9.85, 32.7], [-5.05, 8.44, 32.66], [-3.67, 7.99, 30.67], [-4.29, 10.29, 30.88], [-7.17, 7.07, 40.62], [-6.21, 13.09, 40.77], [-4.86, 12.63, 38.65], [-8.53, 7.53, 38.7], [-7.17, 7.07, 36.68], [-6.21, 13.09, 36.67], [-4.86, 12.62, 34.67], [-8.53, 7.53, 34.66], [-7.17, 7.08, 32.65], [-6.21, 13.1, 32.67], [-4.89, 12.62, 30.68], [-8.5, 7.52, 30.62], [-5.63, 10.78, 40.62], [-7.75, 9.39, 40.77], [-6.4, 8.92, 38.65], [-6.98, 11.24, 38.7], [-5.63, 10.77, 36.68], [-7.75, 9.38, 36.67], [-6.41, 8.92, 34.66], [-7.0, 11.24, 34.68], [-5.72, 10.77, 32.71], [-7.77, 9.39, 32.63], [-6.39, 8.94, 30.65], [-6.95, 11.28, 30.48], [-0.6, 0.59, 40.62], [0.36, 6.61, 40.77], [1.71, 6.14, 38.65], [1.13, 8.46, 38.7], [-0.6, 0.58, 36.68], [0.36, 6.6, 36.67], [1.71, 6.15, 34.66], [1.13, 8.46, 34.64], [-0.59, 0.59, 32.66], [0.37, 6.61, 32.62], [1.78, 6.15, 30.69], [1.12, 8.42, 30.57], [0.94, 4.29, 40.62], [-1.18, 2.9, 40.77], [0.17, 2.43, 38.65], [-0.41, 4.75, 38.7], [0.94, 4.29, 36.68], [-1.18, 2.9, 36.67], [0.16, 2.43, 34.65], [-0.41, 4.75, 34.65], [0.97, 4.28, 32.64], [-1.17, 2.9, 32.62], [0.16, 2.43, 30.62], [-0.36, 4.8, 30.62]], "relaxed_positions_A": [[-7.52, 11.29, 7.23], [-1.36, 5.07, 7.3], [-0.04, 6.25, 8.63], [-6.14, 14.69, 8.86], [-6.21, 8.54, 8.57], [-7.56, 9.7, 9.97], [-1.42, 3.57, 10.17], [0.05, 7.35, 11.73], [-6.05, 13.37, 11.83], [-1.58, 4.86, 13.18], [-7.73, 11.12, 13.24], [-4.68, 9.96, 13.29], [-6.05, 8.85, 14.63], [-9.22, 7.49, 14.72], [-1.49, 3.78, 16.31], [1.68, 5.14, 16.4], [-6.22, 13.67, 17.74], [-6.18, 7.41, 17.79], [-0.04, 1.15, 17.85], [-4.51, 9.68, 19.18], [-7.68, 11.04, 19.27], [-3.04, 7.33, 20.87], [0.13, 5.98, 20.95], [1.51, 4.86, 22.29], [-1.54, 3.71, 22.35], [-7.77, 9.96, 22.4], [0.11, 1.43, 23.73], [-6.11, 7.52, 23.81], [-7.68, 11.11, 25.36], [-1.52, 5.17, 25.29], [-0.08, 6.06, 26.72], [-6.33, 14.44, 27.3], [-6.37, 8.4, 26.96], [-7.56, 9.42, 28.75], [-1.25, 3.16, 27.7], [-4.43, 3.88, 7.23], [-4.45, 12.48, 7.3], [-6.22, 6.25, 8.63], [-3.05, 7.27, 8.86], [-0.02, 8.54, 8.57], [-1.38, 9.7, 9.97], [-4.51, 10.98, 10.17], [-6.13, 7.35, 11.73], [-2.96, 5.96, 11.83], [-4.68, 12.27, 13.18], [-4.63, 3.71, 13.24], [-1.58, 2.55, 13.29], [0.13, 8.85, 14.63], [-3.04, 7.49, 14.72], [-4.58, 11.2, 16.31], [-4.51, 5.14, 16.4], [-3.13, 6.26, 17.74], [0.0, 7.41, 17.79], [-3.13, 8.57, 17.85], [-1.42, 2.27, 19.18], [-1.49, 11.04, 19.27], [-6.13, 14.75, 20.87], [-6.05, 5.98, 20.95], [-4.68, 4.86, 22.29], [-4.63, 11.12, 22.35], [-1.58, 9.96, 22.4], [-2.98, 8.86, 23.74], [0.07, 7.52, 23.83], [-4.56, 3.72, 25.41], [-4.59, 12.59, 25.39], [-6.24, 6.2, 26.76], [-3.11, 7.04, 27.38], [-0.15, 8.24, 27.0], [-3.97, 3.98, 29.0], [-4.26, 10.8, 27.9], [-0.21, 8.92, 40.67], [-2.34, 7.53, 40.82], [-0.98, 7.06, 38.7], [-1.56, 9.38, 38.75], [-0.21, 8.92, 36.72], [-2.34, 7.53, 36.72], [-0.98, 7.06, 34.67], [-1.54, 9.38, 34.71], [-0.22, 8.92, 32.63], [-2.33, 7.52, 32.68], [-1.03, 7.08, 30.74], [-1.57, 9.38, 30.46], [-1.76, 5.21, 40.67], [-3.88, 3.82, 40.82], [-2.53, 3.36, 38.7], [-3.11, 5.67, 38.75], [-1.76, 5.21, 36.72], [-3.88, 3.82, 36.72], [-2.52, 3.36, 34.67], [-3.11, 5.67, 34.69], [-1.76, 5.2, 32.65], [-3.88, 3.83, 32.64], [-2.47, 3.33, 30.67], [-3.1, 5.68, 30.6], [-4.46, 6.14, 40.67], [-3.5, 12.16, 40.82], [-5.24, 4.28, 38.7], [-5.82, 6.6, 38.75], [-4.46, 6.14, 36.72], [-3.5, 12.16, 36.72], [-5.23, 4.27, 34.69], [-5.81, 6.6, 34.69], [-4.45, 6.14, 32.66], [-3.5, 12.16, 32.71], [-2.29, 11.69, 30.71], [-5.8, 6.61, 30.58], [-2.92, 9.85, 40.67], [-5.04, 8.46, 40.82], [-3.69, 7.99, 38.7], [-4.27, 10.31, 38.75], [-2.92, 9.84, 36.72], [-5.04, 8.45, 36.72], [-3.68, 7.99, 34.68], [-4.27, 10.3, 34.69], [-2.83, 9.83, 32.71], [-5.06, 8.45, 32.68], [-3.66, 7.99, 30.73], [-4.29, 10.28, 30.89], [-7.17, 7.07, 40.67], [-6.2, 13.09, 40.82], [-4.85, 12.62, 38.7], [-8.52, 7.53, 38.75], [-7.17, 7.06, 36.72], [-6.2, 13.08, 36.72], [-4.86, 12.62, 34.69], [-8.52, 7.53, 34.69], [-7.17, 7.07, 32.65], [-6.2, 13.1, 32.7], [-4.88, 12.62, 30.73], [-8.5, 7.52, 30.61], [-5.62, 10.77, 40.67], [-7.75, 9.38, 40.82], [-6.4, 8.92, 38.7], [-6.98, 11.23, 38.75], [-5.62, 10.77, 36.72], [-7.75, 9.38, 36.72], [-6.41, 8.92, 34.69], [-6.99, 11.23, 34.72], [-5.72, 10.77, 32.71], [-7.76, 9.38, 32.65], [-6.4, 8.94, 30.66], [-6.95, 11.27, 30.47], [-0.6, 0.58, 40.67], [0.37, 6.6, 40.82], [1.72, 6.14, 38.7], [1.14, 8.45, 38.75], [-0.6, 0.58, 36.72], [0.37, 6.6, 36.72], [1.72, 6.15, 34.7], [1.14, 8.46, 34.67], [-0.59, 0.59, 32.64], [0.38, 6.6, 32.65], [1.81, 6.15, 30.73], [1.11, 8.41, 30.56], [0.95, 4.29, 40.67], [-1.18, 2.9, 40.82], [0.17, 2.43, 38.7], [-0.4, 4.75, 38.75], [0.95, 4.28, 36.72], [-1.18, 2.89, 36.72], [0.16, 2.43, 34.66], [-0.4, 4.75, 34.68], [0.99, 4.29, 32.65], [-1.17, 2.89, 32.64], [0.16, 2.42, 30.65], [-0.34, 4.8, 30.63]], "largest_force_eV_per_A": 0.024}, "notes_on_the_results": {"warnings": ["The joined cell has rearranged, moving an atom of P in Ba₃P₄ by 1.9 Å, and another search could end elsewhere.", "The crystals have begun to react or mix, and the values include that. These atoms have lost at least half of their shortest bonds to their own crystal, and are bonded to the other: 1 P of Ba₃P₄ (from P to Ni)."]}, "run_times": ["structure search with the learned potential PET-MAD and D3 (166 atoms): 231 s on 16 vCPUs (AMD EPYC).", "r²SCAN+rVV10 potentials and edges of a bulk crystal in our DFT code (14 atoms): 18 s on 16 vCPUs (Intel Xeon).", "HSE06 band edges of a bulk crystal in our DFT code (14 atoms): 19 s on 16 vCPUs (AMD EPYC).", "r²SCAN+rVV10 relaxation of a slab in our DFT code, 3 runs (70 to 166 atoms): 67 to 592 s each on 16 vCPUs (Intel Xeon).", "r²SCAN+rVV10 single point of a slab in our DFT code, 3 runs (70 to 166 atoms): 114 to 591 s each on 16 vCPUs (Intel Xeon)."]}